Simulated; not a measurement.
{"formula": "Na8GeP4", "space_group": "Fd-3m", "property": "effective masses", "method": {"name": "r²SCAN without spin–orbit coupling or phonons, as the bare bands' conductivity masses, averaged over each edge's carriers at 300 K", "program": "The DFT code and BoltzTraP2 26.3.1", "known_error": "We have no test on bands as narrow as its holes', whose masses depend strongly on the functional, and whose real carriers often hop as small polarons, while in our tests the electrons' masses of 12 semiconductors were 8% off HSE06's."}, "notes": ["The distance to the next band is the least at one k-point, among the states within 0.1 eV of the edge.", "Coordinates of k are in the reciprocal axes of the conventional cell."], "values": {"electron_mass_mₑ": 0.22, "electron_density_of_states_mass_mₑ": 0.2, "effective_density_of_conduction_states_at_300_K_per_cm3": 2.3e+18, "conduction_bottom_at": "Γ", "distance_to_the_next_conduction_band_eV": 0.69, "hole_mass_mₑ": 3.2, "hole_density_of_states_mass_mₑ": 12, "effective_density_of_valence_states_at_300_K_per_cm3": 1e+21, "valence_top_at": "near k = (0.28, 0.28, 0.06)", "distance_to_the_next_valence_band_eV": 0.0}, "structure": {"origin_choice": 2, "cell": {"a": 13.375}, "sites": [["Na", "16c", 0, 0, 0], ["Na", "48f", 0.4, 0.125, 0.125], ["Ge", "8a", 0.125, 0.125, 0.125], ["P", "32e", 0.2288, 0.2288, 0.2288]], "relaxed_in": "r²SCAN", "starting_structure": "a guess, made by putting other elements into another crystal's structure, and relaxing or resizing it with learned potentials"}, "ground_state": {"method": "r²SCAN", "program": "dft", "energy_above_hull_meV_per_atom": 0, "magnetic_order": "none"}, "notes_on_the_results": {"notes": ["The remaining notes are on the crystal's structure and ground state.", "At its size, the gap in r²SCAN is typically 20 to 40% too narrow, by our tests, and can be under half the real one."]}, "run_times": {"this_property": ["r²SCAN single point with band energies, 6 runs (26 atoms, 4×4×4 k-mesh): from 9 s (bands at 14 k-points) to 61 s (bands at 320 k-points) on 16 vCPUs (Intel Xeon), summing to 3.3 min.", "r²SCAN single point with band energies (26 atoms, 4×4×4 k-mesh, bands at 1 k-point): 8 s on 4 vCPUs (AMD EPYC).", "BoltzTraP2, band interpolation and Boltzmann transport (26 atoms, 9 bands, 219 irreducible k-points): 11 s on 4 vCPUs (AMD EPYC).", "Together these used 54 vCPU-minutes."]}}